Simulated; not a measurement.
{"series": "Thermal ALD from Rh(cod)Cp and HCOOH", "what_changes": "the film or its face", "about": "These values are gathered from the members' own records, and the series may have further members that aren't given here. A pair of members is compared in the methods that have both. The methods disagree on it if two put it in opposite orders, each by more than any stated margin, and it's otherwise too close to tell if one is within that margin. Signs are counted likewise. A percentage is null where the mean size is within the margin. Agreement between methods doesn't show that they're right.", "quantities": [{"quantity": "the lowest temperature at which the film grows, limited or not, in K", "methods_and_checks": ["Our own mean-field simulations of thermal ALD on one face of the film, every 25 °C from 50 to 650 °C, with rate constants from plane-wave DFT: rev-vdW-DF2's structures and vibrations, and each functional's single points. Doses are 10 Pa of the precursor for 2 s and 100 Pa of each co-reactant for 10 s. optB88-vdW is close kin to rev-vdW-DF2, and RPBE has no dispersion, which can give a molecule a false barrier to landing. The model has only the film's own surface and buries free carbon only where a quantity says so, so it can miss the decomposition that ends a real window. It assumes that by-products never return, so that an uphill cycle can run, that a dose of Si or B limits itself, and that just one layer of a compound film can react in a cycle, and mixes freely. It also assumes that H and a co-reactant's own species don't crowd the precursor's, though in DFT's layers they do. Many windows rest on that, so a note gives rev-vdW-DF2's value with shared crowding where it differs. Each cycle has its own list of steps, whose choice can change a carbon-bearing precursor's growth hundreds of times, and decide whether there is any. A full layer can jam, since a step's products need their whole size in it, which can give a false lack of growth. Growth can be very sensitive to those sizes: making one residue 7% smaller cut one cycle's a hundredfold, and giving fragments that differ only in H their own sizes, in place of one, moved some onsets by over 200 K, in several functionals alike. Growth counts as the film's where it's near its composition, the precursor doesn't go on depositing with its residues, and no one foreign solid stays favoured, with over one atom a nm² of its foreign elements on the face, through all the doses (in unlimited growth, the precursor's) of the last cycle, or of most of the last ones where they swing. One usually is after some dose, so a real film may be impure. Growth doesn't count as self-limited where a longer dose of the precursor, or of a co-reactant with Al or Zn, was found to raise the deposit steeply, to several layers. All four functionals put every checked deposition from a halide, a carbonyl or RuO4 too far uphill, by about half of its enthalpy's mean size, so a lack of growth, or etching, may be false even where they agree. This model missed our pass mark against published processes (70% of each outcome right, and temperatures within 50 K, better than guessing their median and 75% in order). So did an earlier version, whose cases guided its changes. It ran at its own doses, on flat faces, and is fitted to no case, but wasn't built blind to any. Growth counted, self-limited or not, at any temperature that the paper tried, unless one foreign solid stayed favoured. The figures are rev-vdW-DF2's. Its new cases are too few for a pass. Of 6 processes that grew the metal, it grew it in 3, but all of those are just old cases with one more dose. In 6 that grew an oxide or a nitride, it grew no metal, but nothing else either. For 7 precursors, its temperatures of decomposition were a mean 219 K from the published ones (42% of the absolute temperature; +162 K with its sign), or 120 K (23%; +40 K) if their carbon can become graphite, against 85 K for guessing their median. Many of the published ones are only upper bounds, and one is disputed. On the old cases, which are no test of the changes, it grew the metal in 19 of the 24 that did (RPBE in 4, and rev-vdW-DF2 in 2 if every adsorbate crowds every other), and wrongly in 3 of the 11 that didn't. It was off by 78 K (16%; +58 K) in 18 lowest reported temperatures of growth, against 47 K for guessing, and by 267 K (50%; +255 K) in 8 of decomposition, or 126 K (24%; +37 K) with graphite, against 86 K. Temperatures outside 50 to 650 °C count as those ends, and without graphite 9 of the 15 precursors didn't decompose below 650 °C. Most of the processes that grew the metal burn the ligands of Ru, Rh or Ir, and none confirms the model's growth from a chloride, or of a silicide or an aluminide. The model also missed our pass mark on published processes for Co, Cu, Ni, Pt, W and four nitrides, with no silicide or aluminide among them. They were listed beforehand, but the model was then changed after runs on closely related cycles, and a few weren't calculated. In rev-vdW-DF2 it grew the metal in 13 of 15 that did (7 if every adsorbate crowds every other, and 4 in RPBE), though two of those were only a Cu precursor's own decomposition. The count stayed at 13 until more of nitrogen's steps were added, which made it 14, but that came after these results had been seen, so the gain is no test. It grew the metal in just 2 of 12 more that had been set aside as poorer tests. It grew a conducting nitride in 2 of 10 that did, and only from 450 °C. Of 28 that gave an oxide, another nitride or nothing, it wrongly grew the conductor in 11 (4 with that crowding), and nothing in 14. With O₂ or O₃ as the only co-reactant, all 12 processes of Co, Cu, Ni and W really gave oxides, but it gave the metal in 7. It was off by a mean 122 K (23% of the absolute temperature; +89 K with its sign) in 11 lowest reported temperatures of growth, most of all on the nitrides, against 79 K for guessing their median. In 11 temperatures of decomposition, many only bounds and none on Cu or Ni, it was off by 264 K (51%; +264 K), or 135 K (26%; +84 K) with graphite, against 66 K. Those figures count as 650 °C the 2 that didn't grow below that, and the 7 that didn't decompose (1 with graphite)."], "members": [{"member": "Rh(100)", "note": "None up to 923 K in RPBE. With shared crowding, 873 K. The cycles already deposit from 648 K in rev-vdW-DF2 (solid C), 648 K in r²SCAN+rVV10 (solid C) and 623 K in optB88-vdW (solid C), and only the favouring of that solid keeps this from counting. How much of it would form wasn't calculated. At 400 °C rev-vdW-DF2 favours solid C after Rh(cod)Cp, by 0.67 eV an atom. The model keeps such atoms on top, for another dose to remove, so a real film may be less pure, or that solid. The precursor's carbon has no sink in the model's main runs, so any that stays shuts the face, and limits the growth by assumption. A lack of deposition by the precursor alone, or a window's upper end, is therefore no sign that it's stable. In the other limit, if its carbon can also become graphite with no barrier, which may be too easy, the precursor alone first goes on depositing at 275 °C in rev-vdW-DF2. Only bare C atoms and chains become graphite, so any other fragments can jam the face, and delay that by over 100 K. At 325 °C in rev-vdW-DF2; 350 to 375 °C in r²SCAN+rVV10; 325 to 400 °C in optB88-vdW the cycles don't settle, but swing, and their mean is given. Such swings need the model's uniform layer, and may not be real.", "rev-vdW-DF2": 673.0, "r²SCAN+rVV10": 723.0, "optB88-vdW": 698.0}, {"member": "Rh(111)", "note": "None up to 923 K in RPBE. With shared crowding, 698 K. The cycles already deposit from 698 K in rev-vdW-DF2 (solid C) and 748 K in r²SCAN+rVV10 (solid C), and only the favouring of that solid keeps this from counting. How much of it would form wasn't calculated. The precursor's carbon has no sink in the model's main runs, so any that stays shuts the face, and limits the growth by assumption. A lack of deposition by the precursor alone, or a window's upper end, is therefore no sign that it's stable. In the other limit, if its carbon can also become graphite with no barrier, which may be too easy, the precursor alone first goes on depositing at 375 °C in rev-vdW-DF2. Only bare C atoms and chains become graphite, so any other fragments can jam the face, and delay that by over 100 K.", "rev-vdW-DF2": 723.0, "r²SCAN+rVV10": 773.0, "optB88-vdW": 698.0}, {"member": "Rh(211)", "note": "None up to 923 K in RPBE. With shared crowding, 748 K. The cycles already deposit from 573 K in rev-vdW-DF2 (solid C), 598 K in r²SCAN+rVV10 (solid C) and 573 K in optB88-vdW (solid C), and only the favouring of that solid keeps this from counting. How much of it would form wasn't calculated. At 400 °C rev-vdW-DF2 favours solid C after Rh(cod)Cp, by 1.00 eV an atom. The model keeps such atoms on top, for another dose to remove, so a real film may be less pure, or that solid. In the model all sites are alike, and each fragment and top has the best place that was found, so on this face every site can act as the step's edge, and the terraces have no paths of their own. As the precursor lands, a ligand already lets go of much of its hold on the metal, so its binding includes that, and its first barriers aren't those of the whole molecule. Whether a search finds such a form is partly chance, and can make similar precursors' binding differ by over 2 eV. The precursor's carbon has no sink in the model's main runs, so any that stays shuts the face, and limits the growth by assumption. A lack of deposition by the precursor alone, or a window's upper end, is therefore no sign that it's stable. In the other limit, if its carbon can also become graphite with no barrier, which may be too easy, the precursor alone first goes on depositing at 300 °C in rev-vdW-DF2. Only bare C atoms and chains become graphite, so any other fragments can jam the face, and delay that by over 100 K. At 350 to 375 °C in rev-vdW-DF2; 350 to 375 °C in optB88-vdW the cycles don't settle, but swing, and their mean is given. Such swings need the model's uniform layer, and may not be real.", "rev-vdW-DF2": 673.0, "r²SCAN+rVV10": 673.0, "optB88-vdW": 673.0}], "agreement": {"margin": 25.0, "all methods": {"on_each_member's_sign": {"agree": 3, "disagree": 0}, "on_each_pair's_order": {"agree": 0, "disagree": 0, "too_close_to_tell": 3}}, "r²SCAN+rVV10 against rev-vdW-DF2": {"on_each_member's_sign": {"agree": 3, "disagree": 0}, "on_each_pair's_order": {"agree": 2, "disagree": 0, "too_close_to_tell": 1}, "mean_difference": 33.3, "mean_absolute_difference_as_percent_of_the_mean_size": 4.8, "mean_absolute_difference_in_changes_between_members_as_percent_of_their_mean_size": 100.0}, "optB88-vdW against rev-vdW-DF2": {"on_each_member's_sign": {"agree": 3, "disagree": 0}, "on_each_pair's_order": {"agree": 0, "disagree": 0, "too_close_to_tell": 3}, "mean_difference": 0.0, "mean_absolute_difference_as_percent_of_the_mean_size": 2.4, "mean_absolute_difference_in_changes_between_members_as_percent_of_their_mean_size": 100.0}}}, {"quantity": "the lowest temperature at which one dose of the precursor by itself leaves a C atom a nm² in broken ligands, in K", "methods_and_checks": ["Our own mean-field simulations of thermal ALD on one face of the film, every 25 °C from 50 to 650 °C, with rate constants from plane-wave DFT: rev-vdW-DF2's structures and vibrations, and each functional's single points. Doses are 10 Pa of the precursor for 2 s and 100 Pa of each co-reactant for 10 s. optB88-vdW is close kin to rev-vdW-DF2, and RPBE has no dispersion, which can give a molecule a false barrier to landing. The model has only the film's own surface and buries free carbon only where a quantity says so, so it can miss the decomposition that ends a real window. It assumes that by-products never return, so that an uphill cycle can run, that a dose of Si or B limits itself, and that just one layer of a compound film can react in a cycle, and mixes freely. It also assumes that H and a co-reactant's own species don't crowd the precursor's, though in DFT's layers they do. Many windows rest on that, so a note gives rev-vdW-DF2's value with shared crowding where it differs. Each cycle has its own list of steps, whose choice can change a carbon-bearing precursor's growth hundreds of times, and decide whether there is any. A full layer can jam, since a step's products need their whole size in it, which can give a false lack of growth. Growth can be very sensitive to those sizes: making one residue 7% smaller cut one cycle's a hundredfold, and giving fragments that differ only in H their own sizes, in place of one, moved some onsets by over 200 K, in several functionals alike. Growth counts as the film's where it's near its composition, the precursor doesn't go on depositing with its residues, and no one foreign solid stays favoured, with over one atom a nm² of its foreign elements on the face, through all the doses (in unlimited growth, the precursor's) of the last cycle, or of most of the last ones where they swing. One usually is after some dose, so a real film may be impure. Growth doesn't count as self-limited where a longer dose of the precursor, or of a co-reactant with Al or Zn, was found to raise the deposit steeply, to several layers. All four functionals put every checked deposition from a halide, a carbonyl or RuO4 too far uphill, by about half of its enthalpy's mean size, so a lack of growth, or etching, may be false even where they agree. This model missed our pass mark against published processes (70% of each outcome right, and temperatures within 50 K, better than guessing their median and 75% in order). So did an earlier version, whose cases guided its changes. It ran at its own doses, on flat faces, and is fitted to no case, but wasn't built blind to any. Growth counted, self-limited or not, at any temperature that the paper tried, unless one foreign solid stayed favoured. The figures are rev-vdW-DF2's. Its new cases are too few for a pass. Of 6 processes that grew the metal, it grew it in 3, but all of those are just old cases with one more dose. In 6 that grew an oxide or a nitride, it grew no metal, but nothing else either. For 7 precursors, its temperatures of decomposition were a mean 219 K from the published ones (42% of the absolute temperature; +162 K with its sign), or 120 K (23%; +40 K) if their carbon can become graphite, against 85 K for guessing their median. Many of the published ones are only upper bounds, and one is disputed. On the old cases, which are no test of the changes, it grew the metal in 19 of the 24 that did (RPBE in 4, and rev-vdW-DF2 in 2 if every adsorbate crowds every other), and wrongly in 3 of the 11 that didn't. It was off by 78 K (16%; +58 K) in 18 lowest reported temperatures of growth, against 47 K for guessing, and by 267 K (50%; +255 K) in 8 of decomposition, or 126 K (24%; +37 K) with graphite, against 86 K. Temperatures outside 50 to 650 °C count as those ends, and without graphite 9 of the 15 precursors didn't decompose below 650 °C. Most of the processes that grew the metal burn the ligands of Ru, Rh or Ir, and none confirms the model's growth from a chloride, or of a silicide or an aluminide. The model also missed our pass mark on published processes for Co, Cu, Ni, Pt, W and four nitrides, with no silicide or aluminide among them. They were listed beforehand, but the model was then changed after runs on closely related cycles, and a few weren't calculated. In rev-vdW-DF2 it grew the metal in 13 of 15 that did (7 if every adsorbate crowds every other, and 4 in RPBE), though two of those were only a Cu precursor's own decomposition. The count stayed at 13 until more of nitrogen's steps were added, which made it 14, but that came after these results had been seen, so the gain is no test. It grew the metal in just 2 of 12 more that had been set aside as poorer tests. It grew a conducting nitride in 2 of 10 that did, and only from 450 °C. Of 28 that gave an oxide, another nitride or nothing, it wrongly grew the conductor in 11 (4 with that crowding), and nothing in 14. With O₂ or O₃ as the only co-reactant, all 12 processes of Co, Cu, Ni and W really gave oxides, but it gave the metal in 7. It was off by a mean 122 K (23% of the absolute temperature; +89 K with its sign) in 11 lowest reported temperatures of growth, most of all on the nitrides, against 79 K for guessing their median. In 11 temperatures of decomposition, many only bounds and none on Cu or Ni, it was off by 264 K (51%; +264 K), or 135 K (26%; +84 K) with graphite, against 66 K. Those figures count as 650 °C the 2 that didn't grow below that, and the 7 that didn't decompose (1 with graphite)."], "members": [{"member": "Rh(100)", "note": "None up to 923 K in RPBE. Perhaps lower in rev-vdW-DF2, r²SCAN+rVV10 and optB88-vdW. The precursor's carbon has no sink in the model's main runs, so any that stays shuts the face, and limits the growth by assumption. A lack of deposition by the precursor alone, or a window's upper end, is therefore no sign that it's stable. In the other limit, if its carbon can also become graphite with no barrier, which may be too easy, the precursor alone first goes on depositing at 275 °C in rev-vdW-DF2. Only bare C atoms and chains become graphite, so any other fragments can jam the face, and delay that by over 100 K.", "rev-vdW-DF2": 323.0, "r²SCAN+rVV10": 323.0, "optB88-vdW": 323.0}, {"member": "Rh(111)", "note": "None up to 923 K in RPBE. Perhaps lower in rev-vdW-DF2, r²SCAN+rVV10 and optB88-vdW. The precursor's carbon has no sink in the model's main runs, so any that stays shuts the face, and limits the growth by assumption. A lack of deposition by the precursor alone, or a window's upper end, is therefore no sign that it's stable. In the other limit, if its carbon can also become graphite with no barrier, which may be too easy, the precursor alone first goes on depositing at 375 °C in rev-vdW-DF2. Only bare C atoms and chains become graphite, so any other fragments can jam the face, and delay that by over 100 K.", "rev-vdW-DF2": 323.0, "r²SCAN+rVV10": 323.0, "optB88-vdW": 323.0}, {"member": "Rh(211)", "note": "None up to 923 K in RPBE. Perhaps lower in rev-vdW-DF2, r²SCAN+rVV10 and optB88-vdW. In the model all sites are alike, and each fragment and top has the best place that was found, so on this face every site can act as the step's edge, and the terraces have no paths of their own. As the precursor lands, a ligand already lets go of much of its hold on the metal, so its binding includes that, and its first barriers aren't those of the whole molecule. Whether a search finds such a form is partly chance, and can make similar precursors' binding differ by over 2 eV. The precursor's carbon has no sink in the model's main runs, so any that stays shuts the face, and limits the growth by assumption. A lack of deposition by the precursor alone, or a window's upper end, is therefore no sign that it's stable. In the other limit, if its carbon can also become graphite with no barrier, which may be too easy, the precursor alone first goes on depositing at 300 °C in rev-vdW-DF2. Only bare C atoms and chains become graphite, so any other fragments can jam the face, and delay that by over 100 K.", "rev-vdW-DF2": 323.0, "r²SCAN+rVV10": 323.0, "optB88-vdW": 323.0}], "agreement": {"margin": 25.0, "all methods": {"on_each_member's_sign": {"agree": 3, "disagree": 0}, "on_each_pair's_order": {"agree": 0, "disagree": 0, "too_close_to_tell": 3}}, "r²SCAN+rVV10 against rev-vdW-DF2": {"on_each_member's_sign": {"agree": 3, "disagree": 0}, "on_each_pair's_order": {"agree": 0, "disagree": 0, "too_close_to_tell": 3}, "mean_difference": 0.0, "mean_absolute_difference_as_percent_of_the_mean_size": 0.0, "mean_absolute_difference_in_changes_between_members_as_percent_of_their_mean_size": null}, "optB88-vdW against rev-vdW-DF2": {"on_each_member's_sign": {"agree": 3, "disagree": 0}, "on_each_pair's_order": {"agree": 0, "disagree": 0, "too_close_to_tell": 3}, "mean_difference": 0.0, "mean_absolute_difference_as_percent_of_the_mean_size": 0.0, "mean_absolute_difference_in_changes_between_members_as_percent_of_their_mean_size": null}}}, {"quantity": "the lowest temperature at which the precursor by itself goes on depositing if its carbon can also become graphite with no barrier, in K", "methods_and_checks": ["Our own mean-field simulations of thermal ALD on one face of the film, every 25 °C from 50 to 650 °C, with rate constants from plane-wave DFT: rev-vdW-DF2's structures and vibrations, and each functional's single points. Doses are 10 Pa of the precursor for 2 s and 100 Pa of each co-reactant for 10 s. optB88-vdW is close kin to rev-vdW-DF2, and RPBE has no dispersion, which can give a molecule a false barrier to landing. The model has only the film's own surface and buries free carbon only where a quantity says so, so it can miss the decomposition that ends a real window. It assumes that by-products never return, so that an uphill cycle can run, that a dose of Si or B limits itself, and that just one layer of a compound film can react in a cycle, and mixes freely. It also assumes that H and a co-reactant's own species don't crowd the precursor's, though in DFT's layers they do. Many windows rest on that, so a note gives rev-vdW-DF2's value with shared crowding where it differs. Each cycle has its own list of steps, whose choice can change a carbon-bearing precursor's growth hundreds of times, and decide whether there is any. A full layer can jam, since a step's products need their whole size in it, which can give a false lack of growth. Growth can be very sensitive to those sizes: making one residue 7% smaller cut one cycle's a hundredfold, and giving fragments that differ only in H their own sizes, in place of one, moved some onsets by over 200 K, in several functionals alike. Growth counts as the film's where it's near its composition, the precursor doesn't go on depositing with its residues, and no one foreign solid stays favoured, with over one atom a nm² of its foreign elements on the face, through all the doses (in unlimited growth, the precursor's) of the last cycle, or of most of the last ones where they swing. One usually is after some dose, so a real film may be impure. Growth doesn't count as self-limited where a longer dose of the precursor, or of a co-reactant with Al or Zn, was found to raise the deposit steeply, to several layers. All four functionals put every checked deposition from a halide, a carbonyl or RuO4 too far uphill, by about half of its enthalpy's mean size, so a lack of growth, or etching, may be false even where they agree. This model missed our pass mark against published processes (70% of each outcome right, and temperatures within 50 K, better than guessing their median and 75% in order). So did an earlier version, whose cases guided its changes. It ran at its own doses, on flat faces, and is fitted to no case, but wasn't built blind to any. Growth counted, self-limited or not, at any temperature that the paper tried, unless one foreign solid stayed favoured. The figures are rev-vdW-DF2's. Its new cases are too few for a pass. Of 6 processes that grew the metal, it grew it in 3, but all of those are just old cases with one more dose. In 6 that grew an oxide or a nitride, it grew no metal, but nothing else either. For 7 precursors, its temperatures of decomposition were a mean 219 K from the published ones (42% of the absolute temperature; +162 K with its sign), or 120 K (23%; +40 K) if their carbon can become graphite, against 85 K for guessing their median. Many of the published ones are only upper bounds, and one is disputed. On the old cases, which are no test of the changes, it grew the metal in 19 of the 24 that did (RPBE in 4, and rev-vdW-DF2 in 2 if every adsorbate crowds every other), and wrongly in 3 of the 11 that didn't. It was off by 78 K (16%; +58 K) in 18 lowest reported temperatures of growth, against 47 K for guessing, and by 267 K (50%; +255 K) in 8 of decomposition, or 126 K (24%; +37 K) with graphite, against 86 K. Temperatures outside 50 to 650 °C count as those ends, and without graphite 9 of the 15 precursors didn't decompose below 650 °C. Most of the processes that grew the metal burn the ligands of Ru, Rh or Ir, and none confirms the model's growth from a chloride, or of a silicide or an aluminide. The model also missed our pass mark on published processes for Co, Cu, Ni, Pt, W and four nitrides, with no silicide or aluminide among them. They were listed beforehand, but the model was then changed after runs on closely related cycles, and a few weren't calculated. In rev-vdW-DF2 it grew the metal in 13 of 15 that did (7 if every adsorbate crowds every other, and 4 in RPBE), though two of those were only a Cu precursor's own decomposition. The count stayed at 13 until more of nitrogen's steps were added, which made it 14, but that came after these results had been seen, so the gain is no test. It grew the metal in just 2 of 12 more that had been set aside as poorer tests. It grew a conducting nitride in 2 of 10 that did, and only from 450 °C. Of 28 that gave an oxide, another nitride or nothing, it wrongly grew the conductor in 11 (4 with that crowding), and nothing in 14. With O₂ or O₃ as the only co-reactant, all 12 processes of Co, Cu, Ni and W really gave oxides, but it gave the metal in 7. It was off by a mean 122 K (23% of the absolute temperature; +89 K with its sign) in 11 lowest reported temperatures of growth, most of all on the nitrides, against 79 K for guessing their median. In 11 temperatures of decomposition, many only bounds and none on Cu or Ni, it was off by 264 K (51%; +264 K), or 135 K (26%; +84 K) with graphite, against 66 K. Those figures count as 650 °C the 2 that didn't grow below that, and the 7 that didn't decompose (1 with graphite)."], "members": [{"member": "Rh(100)", "note": "No temperature can be given in RPBE. The precursor's carbon has no sink in the model's main runs, so any that stays shuts the face, and limits the growth by assumption. A lack of deposition by the precursor alone, or a window's upper end, is therefore no sign that it's stable. In the other limit, if its carbon can also become graphite with no barrier, which may be too easy, the precursor alone first goes on depositing at 275 °C in rev-vdW-DF2. Only bare C atoms and chains become graphite, so any other fragments can jam the face, and delay that by over 100 K.", "rev-vdW-DF2": 548.0, "r²SCAN+rVV10": 598.0, "optB88-vdW": 573.0}, {"member": "Rh(111)", "note": "No temperature can be given in RPBE. The precursor's carbon has no sink in the model's main runs, so any that stays shuts the face, and limits the growth by assumption. A lack of deposition by the precursor alone, or a window's upper end, is therefore no sign that it's stable. In the other limit, if its carbon can also become graphite with no barrier, which may be too easy, the precursor alone first goes on depositing at 375 °C in rev-vdW-DF2. Only bare C atoms and chains become graphite, so any other fragments can jam the face, and delay that by over 100 K.", "rev-vdW-DF2": 648.0, "r²SCAN+rVV10": 673.0, "optB88-vdW": 673.0}, {"member": "Rh(211)", "note": "No temperature can be given in RPBE. With shared crowding, 598 K. In the model all sites are alike, and each fragment and top has the best place that was found, so on this face every site can act as the step's edge, and the terraces have no paths of their own. As the precursor lands, a ligand already lets go of much of its hold on the metal, so its binding includes that, and its first barriers aren't those of the whole molecule. Whether a search finds such a form is partly chance, and can make similar precursors' binding differ by over 2 eV. The precursor's carbon has no sink in the model's main runs, so any that stays shuts the face, and limits the growth by assumption. A lack of deposition by the precursor alone, or a window's upper end, is therefore no sign that it's stable. In the other limit, if its carbon can also become graphite with no barrier, which may be too easy, the precursor alone first goes on depositing at 300 °C in rev-vdW-DF2. Only bare C atoms and chains become graphite, so any other fragments can jam the face, and delay that by over 100 K.", "rev-vdW-DF2": 573.0, "r²SCAN+rVV10": 623.0, "optB88-vdW": 598.0}], "agreement": {"margin": 25.0, "all methods": {"on_each_member's_sign": {"agree": 3, "disagree": 0}, "on_each_pair's_order": {"agree": 2, "disagree": 0, "too_close_to_tell": 1}}, "r²SCAN+rVV10 against rev-vdW-DF2": {"on_each_member's_sign": {"agree": 3, "disagree": 0}, "on_each_pair's_order": {"agree": 2, "disagree": 0, "too_close_to_tell": 1}, "mean_difference": 41.7, "mean_absolute_difference_as_percent_of_the_mean_size": 7.1, "mean_absolute_difference_in_changes_between_members_as_percent_of_their_mean_size": 25.0}, "optB88-vdW against rev-vdW-DF2": {"on_each_member's_sign": {"agree": 3, "disagree": 0}, "on_each_pair's_order": {"agree": 2, "disagree": 0, "too_close_to_tell": 1}, "mean_difference": 25.0, "mean_absolute_difference_as_percent_of_the_mean_size": 4.2, "mean_absolute_difference_in_changes_between_members_as_percent_of_their_mean_size": 0.0}}}, {"quantity": "the width of the film's window of self-limited growth up to 400 °C, in K (25 for each temperature in it)", "methods_and_checks": ["Our own mean-field simulations of thermal ALD on one face of the film, every 25 °C from 50 to 650 °C, with rate constants from plane-wave DFT: rev-vdW-DF2's structures and vibrations, and each functional's single points. Doses are 10 Pa of the precursor for 2 s and 100 Pa of each co-reactant for 10 s. optB88-vdW is close kin to rev-vdW-DF2, and RPBE has no dispersion, which can give a molecule a false barrier to landing. The model has only the film's own surface and buries free carbon only where a quantity says so, so it can miss the decomposition that ends a real window. It assumes that by-products never return, so that an uphill cycle can run, that a dose of Si or B limits itself, and that just one layer of a compound film can react in a cycle, and mixes freely. It also assumes that H and a co-reactant's own species don't crowd the precursor's, though in DFT's layers they do. Many windows rest on that, so a note gives rev-vdW-DF2's value with shared crowding where it differs. Each cycle has its own list of steps, whose choice can change a carbon-bearing precursor's growth hundreds of times, and decide whether there is any. A full layer can jam, since a step's products need their whole size in it, which can give a false lack of growth. Growth can be very sensitive to those sizes: making one residue 7% smaller cut one cycle's a hundredfold, and giving fragments that differ only in H their own sizes, in place of one, moved some onsets by over 200 K, in several functionals alike. Growth counts as the film's where it's near its composition, the precursor doesn't go on depositing with its residues, and no one foreign solid stays favoured, with over one atom a nm² of its foreign elements on the face, through all the doses (in unlimited growth, the precursor's) of the last cycle, or of most of the last ones where they swing. One usually is after some dose, so a real film may be impure. Growth doesn't count as self-limited where a longer dose of the precursor, or of a co-reactant with Al or Zn, was found to raise the deposit steeply, to several layers. All four functionals put every checked deposition from a halide, a carbonyl or RuO4 too far uphill, by about half of its enthalpy's mean size, so a lack of growth, or etching, may be false even where they agree. This model missed our pass mark against published processes (70% of each outcome right, and temperatures within 50 K, better than guessing their median and 75% in order). So did an earlier version, whose cases guided its changes. It ran at its own doses, on flat faces, and is fitted to no case, but wasn't built blind to any. Growth counted, self-limited or not, at any temperature that the paper tried, unless one foreign solid stayed favoured. The figures are rev-vdW-DF2's. Its new cases are too few for a pass. Of 6 processes that grew the metal, it grew it in 3, but all of those are just old cases with one more dose. In 6 that grew an oxide or a nitride, it grew no metal, but nothing else either. For 7 precursors, its temperatures of decomposition were a mean 219 K from the published ones (42% of the absolute temperature; +162 K with its sign), or 120 K (23%; +40 K) if their carbon can become graphite, against 85 K for guessing their median. Many of the published ones are only upper bounds, and one is disputed. On the old cases, which are no test of the changes, it grew the metal in 19 of the 24 that did (RPBE in 4, and rev-vdW-DF2 in 2 if every adsorbate crowds every other), and wrongly in 3 of the 11 that didn't. It was off by 78 K (16%; +58 K) in 18 lowest reported temperatures of growth, against 47 K for guessing, and by 267 K (50%; +255 K) in 8 of decomposition, or 126 K (24%; +37 K) with graphite, against 86 K. Temperatures outside 50 to 650 °C count as those ends, and without graphite 9 of the 15 precursors didn't decompose below 650 °C. Most of the processes that grew the metal burn the ligands of Ru, Rh or Ir, and none confirms the model's growth from a chloride, or of a silicide or an aluminide. The model also missed our pass mark on published processes for Co, Cu, Ni, Pt, W and four nitrides, with no silicide or aluminide among them. They were listed beforehand, but the model was then changed after runs on closely related cycles, and a few weren't calculated. In rev-vdW-DF2 it grew the metal in 13 of 15 that did (7 if every adsorbate crowds every other, and 4 in RPBE), though two of those were only a Cu precursor's own decomposition. The count stayed at 13 until more of nitrogen's steps were added, which made it 14, but that came after these results had been seen, so the gain is no test. It grew the metal in just 2 of 12 more that had been set aside as poorer tests. It grew a conducting nitride in 2 of 10 that did, and only from 450 °C. Of 28 that gave an oxide, another nitride or nothing, it wrongly grew the conductor in 11 (4 with that crowding), and nothing in 14. With O₂ or O₃ as the only co-reactant, all 12 processes of Co, Cu, Ni and W really gave oxides, but it gave the metal in 7. It was off by a mean 122 K (23% of the absolute temperature; +89 K with its sign) in 11 lowest reported temperatures of growth, most of all on the nitrides, against 79 K for guessing their median. In 11 temperatures of decomposition, many only bounds and none on Cu or Ni, it was off by 264 K (51%; +264 K), or 135 K (26%; +84 K) with graphite, against 66 K. Those figures count as 650 °C the 2 that didn't grow below that, and the 7 that didn't decompose (1 with graphite)."], "members": [{"member": "Rh(100)", "note": "With shared crowding, 0 K. The precursor's own deposition leaves 0 K of rev-vdW-DF2's window if its carbon can also become graphite with no barrier. At 400 °C rev-vdW-DF2 favours solid C after Rh(cod)Cp, by 0.67 eV an atom. The model keeps such atoms on top, for another dose to remove, so a real film may be less pure, or that solid. The precursor's carbon has no sink in the model's main runs, so any that stays shuts the face, and limits the growth by assumption. A lack of deposition by the precursor alone, or a window's upper end, is therefore no sign that it's stable. In the other limit, if its carbon can also become graphite with no barrier, which may be too easy, the precursor alone first goes on depositing at 275 °C in rev-vdW-DF2. Only bare C atoms and chains become graphite, so any other fragments can jam the face, and delay that by over 100 K. At 325 °C in rev-vdW-DF2; 350 to 375 °C in r²SCAN+rVV10; 325 to 400 °C in optB88-vdW the cycles don't settle, but swing, and their mean is given. Such swings need the model's uniform layer, and may not be real.", "rev-vdW-DF2": 25.0, "r²SCAN+rVV10": 0.0, "optB88-vdW": 0.0, "RPBE": 0.0}, {"member": "Rh(111)", "note": "The precursor's carbon has no sink in the model's main runs, so any that stays shuts the face, and limits the growth by assumption. A lack of deposition by the precursor alone, or a window's upper end, is therefore no sign that it's stable. In the other limit, if its carbon can also become graphite with no barrier, which may be too easy, the precursor alone first goes on depositing at 375 °C in rev-vdW-DF2. Only bare C atoms and chains become graphite, so any other fragments can jam the face, and delay that by over 100 K.", "rev-vdW-DF2": 0.0, "r²SCAN+rVV10": 0.0, "optB88-vdW": 0.0, "RPBE": 0.0}, {"member": "Rh(211)", "note": "With shared crowding, 0 K. The precursor's own deposition leaves 0 K of rev-vdW-DF2's window if its carbon can also become graphite with no barrier. At 400 °C rev-vdW-DF2 favours solid C after Rh(cod)Cp, by 1.00 eV an atom. The model keeps such atoms on top, for another dose to remove, so a real film may be less pure, or that solid. In the model all sites are alike, and each fragment and top has the best place that was found, so on this face every site can act as the step's edge, and the terraces have no paths of their own. As the precursor lands, a ligand already lets go of much of its hold on the metal, so its binding includes that, and its first barriers aren't those of the whole molecule. Whether a search finds such a form is partly chance, and can make similar precursors' binding differ by over 2 eV. The precursor's carbon has no sink in the model's main runs, so any that stays shuts the face, and limits the growth by assumption. A lack of deposition by the precursor alone, or a window's upper end, is therefore no sign that it's stable. In the other limit, if its carbon can also become graphite with no barrier, which may be too easy, the precursor alone first goes on depositing at 300 °C in rev-vdW-DF2. Only bare C atoms and chains become graphite, so any other fragments can jam the face, and delay that by over 100 K. At 350 to 375 °C in rev-vdW-DF2; 350 to 375 °C in optB88-vdW the cycles don't settle, but swing, and their mean is given. Such swings need the model's uniform layer, and may not be real.", "rev-vdW-DF2": 25.0, "r²SCAN+rVV10": 25.0, "optB88-vdW": 25.0, "RPBE": 0.0}], "agreement": {"margin": 25.0, "all methods but RPBE": {"on_each_member's_sign": {"agree": 0, "disagree": 0, "too_close_to_tell": 3}, "on_each_pair's_order": {"agree": 0, "disagree": 0, "too_close_to_tell": 3}}, "all methods": {"on_each_member's_sign": {"agree": 0, "disagree": 0, "too_close_to_tell": 3}, "on_each_pair's_order": {"agree": 0, "disagree": 0, "too_close_to_tell": 3}}, "r²SCAN+rVV10 against rev-vdW-DF2": {"on_each_member's_sign": {"agree": 0, "disagree": 0, "too_close_to_tell": 3}, "on_each_pair's_order": {"agree": 0, "disagree": 0, "too_close_to_tell": 3}, "mean_difference": -8.33, "mean_absolute_difference_as_percent_of_the_mean_size": null, "mean_absolute_difference_in_changes_between_members_as_percent_of_their_mean_size": null}, "optB88-vdW against rev-vdW-DF2": {"on_each_member's_sign": {"agree": 0, "disagree": 0, "too_close_to_tell": 3}, "on_each_pair's_order": {"agree": 0, "disagree": 0, "too_close_to_tell": 3}, "mean_difference": -8.33, "mean_absolute_difference_as_percent_of_the_mean_size": null, "mean_absolute_difference_in_changes_between_members_as_percent_of_their_mean_size": null}, "RPBE against rev-vdW-DF2": {"on_each_member's_sign": {"agree": 0, "disagree": 0, "too_close_to_tell": 3}, "on_each_pair's_order": {"agree": 0, "disagree": 0, "too_close_to_tell": 3}, "mean_difference": -16.7, "mean_absolute_difference_as_percent_of_the_mean_size": null, "mean_absolute_difference_in_changes_between_members_as_percent_of_their_mean_size": null}}}]}